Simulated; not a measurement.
{"series": "Core-level shifts of the host's atoms around an interstitial guest next to a vacancy of O in cuprite Cu₂O", "what_changes": "the guest and the charge, and with them at times the shape or the kind of site", "about": "These values are gathered from the members' own records, and the series may have further members that aren't given here. A pair of members is compared in the methods that have both. The methods disagree on it if two put it in opposite orders, each by more than any stated margin, and it's otherwise too close to tell if one is within that margin. Signs are counted likewise. A percentage is null where the mean size is within the margin. Agreement between methods doesn't show that they're right.", "quantities": [{"quantity": "the Cu 2p shift of the defect's own Cu, or else of the one whose bonds it changes most, or if our count of bonds finds none, of the one within 5.5 Å that has the largest initial-state shift, against its own site in the perfect crystal (or, if it's on none, the mean of the sites), in eV", "methods_and_checks": ["Each is a ΔSCF shift in VASP, with a whole core hole, on r²SCAN's structure in a cell of 120 sites, and is positive for a higher binding energy. A small v is a vacancy. This method missed its lab check: r²SCAN's shifts of hosts' atoms were a mean 56% off those measured for the same bonds at surfaces, at interfaces and in films, mostly too large at charged defects and too small at neutral ones, and its shifts of guests were 89% off. That of Si–H in silicon had the wrong sign, and no metal's line was checked."], "members": [{"member": "v_O–H_i(+1)", "note": "The Cu is on or near a site of its own, 1.6 Å from the nearest part of the defect, and has 1 H at 1.62 Å and 1 O at 1.90 Å. The H fills the vacancy, so this is simply H on that site.", "r²SCAN": 1.05, "HSE06": 1.27, "PBEsol": 0.98}, {"member": "v_O–H_i(-1)", "note": "The Cu is on or near a site of its own, 1.4 Å from the nearest part of the defect, and has 1 H at 1.71 Å, 1 O at 2.00 Å and 3 Cu at 2.38 to 2.49 Å.", "r²SCAN": -0.8, "HSE06": -0.91, "PBEsol": -0.72}], "agreement": {"margin": 0.1, "all methods": {"on_each_member's_sign": {"agree": 2, "disagree": 0}, "on_each_pair's_order": {"agree": 1, "disagree": 0}}, "HSE06 against r²SCAN": {"on_each_member's_sign": {"agree": 2, "disagree": 0}, "on_each_pair's_order": {"agree": 1, "disagree": 0}, "mean_difference": 0.055, "mean_absolute_difference_as_percent_of_the_mean_size": 17.8, "mean_absolute_difference_in_changes_between_members_as_percent_of_their_mean_size": 17.8}, "PBEsol against r²SCAN": {"on_each_member's_sign": {"agree": 2, "disagree": 0}, "on_each_pair's_order": {"agree": 1, "disagree": 0}, "mean_difference": 0.005, "mean_absolute_difference_as_percent_of_the_mean_size": 8.1, "mean_absolute_difference_in_changes_between_members_as_percent_of_their_mean_size": 8.1}}}, {"quantity": "the O 1s shift of any O that is bonded to H, or else of the defect's own O, or else of the one whose bonds it changes most, or if our count of bonds finds none, of the one within 5.5 Å that has the largest initial-state shift, against its own site in the perfect crystal (or, if it's on none, the mean of the sites), in eV", "methods_and_checks": ["Each is a ΔSCF shift in VASP, with a whole core hole, on r²SCAN's structure in a cell of 120 sites, and is positive for a higher binding energy. A small v is a vacancy. This method missed its lab check: r²SCAN's shifts of hosts' atoms were a mean 56% off those measured for the same bonds at surfaces, at interfaces and in films, mostly too large at charged defects and too small at neutral ones, and its shifts of guests were 89% off. That of Si–H in silicon had the wrong sign, and no metal's line was checked."], "members": [{"member": "v_O–H_i(+1)", "note": "The O is on or near a site of its own, 3.6 Å from the nearest part of the defect, and has 4 Cu at 1.84 to 1.85 Å. It was chosen for its initial-state shift. The H fills the vacancy, so this is simply H on that site.", "r²SCAN": 0.48, "HSE06": 0.56, "PBEsol": 0.46}, {"member": "v_O–H_i(-1)", "note": "The O is on or near a site of its own, 2.5 Å from the nearest part of the defect, and has 4 Cu at 1.82 to 1.89 Å. It was chosen for its initial-state shift. With the hole the far atoms feel only part of the charge that they do of a hole in the perfect crystal (44% in r²SCAN, 59% in HSE06 and 38% in PBEsol). So some charge may have fallen towards that hole, or another final state may lie close by, and this shift is less sure.", "r²SCAN": -0.92, "HSE06": -1.02, "PBEsol": -0.88}], "agreement": {"margin": 0.1, "all methods": {"on_each_member's_sign": {"agree": 2, "disagree": 0}, "on_each_pair's_order": {"agree": 1, "disagree": 0}}, "HSE06 against r²SCAN": {"on_each_member's_sign": {"agree": 2, "disagree": 0}, "on_each_pair's_order": {"agree": 1, "disagree": 0}, "mean_difference": -0.01, "mean_absolute_difference_as_percent_of_the_mean_size": 12.9, "mean_absolute_difference_in_changes_between_members_as_percent_of_their_mean_size": 12.9}, "PBEsol against r²SCAN": {"on_each_member's_sign": {"agree": 2, "disagree": 0}, "on_each_pair's_order": {"agree": 1, "disagree": 0}, "mean_difference": 0.01, "mean_absolute_difference_as_percent_of_the_mean_size": 4.3, "mean_absolute_difference_in_changes_between_members_as_percent_of_their_mean_size": 4.3}}}]}